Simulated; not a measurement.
{"formula": "AuSb2O6", "space_group": "P2_1/c", "property": "band gap", "method": {"name": "HSE06, without phonons or spin–orbit coupling", "program": "dft", "known_error": "We have no test on such magnets, and in our tests on 44 magnetic insulators of 3d metals HSE06 missed the measured gap by 0.7 eV on average."}, "notes": ["Whether the gap is direct is judged in the zone of the magnetic cell, which is twice as large as the crystal's primitive cell and folds its bands.", "HSE06 with spin–orbit coupling isn't set up here for magnets.", "Spin–orbit coupling, which is left out, may change this gap.", "The remaining notes are on the crystal's structure and ground state.", "Without a U, r²SCAN can turn an insulating oxide or halide with moments into a metal.", "r²SCAN can give a metal moments that are too large, or that the real one lacks, and can choose the wrong order."], "caution": "The crystal's structure or ground state is in some doubt; see the notes after the results.", "values": {"band_gap_eV": 0.29, "gap_type": "indirect", "least_direct_gap_eV": 0.4, "band_gap_with_spin_orbit_eV": null, "sizes_of_the_largest_moments_within_atomic_spheres_μB": {"Au": 0.53}}, "structure": {"cell": {"a": 4.805, "b": 4.778, "c": 10.656, "beta": 114.9}, "sites": [["Au", "2a", 0, 0, 0], ["Sb", "4e", 0.3335, 0.0295, 0.3315], ["O", "4e", 0.005, 0.1902, 0.8212], ["O", "4e", 0.3253, 0.6911, 0.9934], ["O", "4e", 0.375, 0.2152, 0.6972]], "relaxed_in": "r²SCAN", "starting_structure": "a guess, made by putting other elements into another crystal's structure, and relaxing or resizing it with learned potentials"}, "ground_state": {"method": "r²SCAN", "program": "dft", "energy_above_hull_meV_per_atom": 95, "band_gap_eV": 0.0, "band_gap_with_spin_orbit_eV": 0.0, "magnetic_order": "antiferromagnetic"}, "notes_on_the_results": {"notes": ["The remaining notes are on the crystal's structure and ground state.", "Learned potentials relaxed some other structures of this formula and put them higher, and DFT didn't calculate them, so one may still be lower."]}, "run_times": {"this_property": ["HSE06 single point with band energies, 2 runs (36 atoms, 48 k-points, bands at 5 k-points, spin-polarised): 18 to 22 min each on 32 vCPUs."]}}